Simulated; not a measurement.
{"property": "wetting of a surface by a metal: the energies of its first pseudomorphic layers", "metal": "Mg", "substrate": "bare cubic TaN(100)", "series": ["Whole layers on bare cubic TaN(100), by the metal", "Whole layers of Mg, by the substrate"], "slab": "The slab was cut from the bulk crystal, with 3 atomic layers. The lowest is held at the bulk's places. Its cell has 6 atoms. Real cubic TaN has vacancies. A wider cell of this perfect, thin slab distorts, and gains about 0.17 eV for each top Ta, which this cell can't. It's soft, so the methods can differ widely on it. ", "method": "Plane-wave PAW DFT, with a dipole correction, a 15×15 k-mesh and 0.15 eV of Gaussian smearing, from which the energies are extrapolated to none. r²SCAN+rVV10 (cutoff 510 eV) chose the structures. PBEsol (510 eV), rev-vdW-DF2 (510 eV) and RPBE (510 eV) relaxed those again wherever they give a value, with no wider search. All are on r²SCAN+rVV10's lattice. In the DFT code each final energy had a search for lower electronic states with collinear spins, which doesn't try every magnetic order. There is no spin–orbit, zero-point or thermal term, and no vibrations were calculated. The free atom is in each method's lowest state, which needn't be the real atom's.", "search": "Each layer has one atom in the face's smallest cell. It was relaxed from several symmetric places on each of the lowest stacks so far. Each method then relaxed the best again from a shifted start with no symmetry, while the other places may be saddles. Each unslid stack that led in a method was also begun with the slab's free planes slid, with and without the buckling that goes with that, and the other methods also began from the lowest unslid stack. The face's smallest cell allows nothing with a longer period, such as a slightly denser or looser layer, a dislocation, a ripple, or an alloy or antiferromagnetic order within a layer, any of which could lie lower. The clean face is unreconstructed too, which favours wetting where the real one reconstructs.", "definitions": "A layer's energy is the best stack's with it less the best without it, for each atom, over the unstrained bulk metal. If the first is negative, a whole layer is lower than large islands on this bare surface, so the metal wets it in equilibrium. If it's positive, this pseudomorphic layer alone doesn't wet.", "known_errors": "This method missed our own mark against measurements. In r²SCAN+rVV10 the first layer's sign gave the observed growth in 29 of 35 pairs, and wrongly said 'wets' in 1 and 'does not wet' in 5, while guessing that metals alone are wetted gets 29. Most of the latter misses are cobalt's. Real growth needn't be in equilibrium, and no nitride or carbide was among those pairs. On twelve of their own faces, metals' layers, which should be zero, were within 0.04 eV of it (about 1% of their cohesive energies). The smallest cell can hold a layer that isn't stable. ", "doubts": ["Some of these results are doubtful; see the notes after them."], "layers'_energies_over_the_bulk_metal_eV": {"layer 1": {"r²SCAN+rVV10": -0.5, "PBEsol": -0.21, "rev-vdW-DF2": -0.33, "RPBE": -0.25}, "layer 2": {"r²SCAN+rVV10": 0.23, "PBEsol": 0.02, "rev-vdW-DF2": 0.11, "RPBE": 0.22}, "layer 3": {"r²SCAN+rVV10": 0.04, "PBEsol": 0.01, "rev-vdW-DF2": 0.01, "RPBE": 0.04}}, "agreement_on_the_sign": {"layer 1": "all 4 methods agree", "layer 2": "too close to tell, as a value is within 0.04 eV of zero", "layer 3": "too close to tell, as a value is within 0.04 eV of zero"}, "first_layer's_change_of_the_surface_energy_J_per_m2": {"r²SCAN+rVV10": -0.84, "PBEsol": -0.35, "rev-vdW-DF2": -0.55, "RPBE": -0.42}, "first_layer's_binding_against_free_atoms_eV": {"r²SCAN+rVV10": 2.32, "PBEsol": 1.93, "rev-vdW-DF2": 1.7, "RPBE": 1.59}, "free_atom's_unpaired_electrons": {"r²SCAN+rVV10": 0.0, "PBEsol": 0.0, "rev-vdW-DF2": 0.0, "RPBE": 0.0}, "bulk_metal_cohesive_energy_eV": {"r²SCAN+rVV10": 1.82, "PBEsol": 1.72, "rev-vdW-DF2": 1.37, "RPBE": 1.33}, "in_r²SCAN+rVV10": {"surface_cell_ang": [[3.102, 0.0], [0.0, 3.102]], "bulk_metal": "hcp, with a = 3.177 Å and c = 5.141 Å", "principal_strains_of_the_layers_percent": {"against fcc (100) at the same volume per atom": [-2.1, -2.1]}, "clean_slab": {"work_function_eV": 3.38}, "with 1 layer": {"neighbours_beneath_from_the_first_layer_up": ["1 N at 2.38 Å, and straight above N at a depth of 2.38 Å"], "bader_charges_from_the_first_layer_up_e": [1.27], "Hirshfeld_moments_from_the_first_layer_up_muB": [0.0], "work_function_eV": 2.9, "atoms_ang": ["Ta 0.000 0.000 2.000", "N 1.551 1.551 2.000", "N 0.436 0.436 4.591", "Ta 1.967 1.967 4.187", "Ta 0.410 0.410 6.780", "N 1.978 1.978 6.383", "Mg 1.968 1.968 8.764"]}, "with 2 layers": {"neighbours_beneath_from_the_first_layer_up": ["1 N at 2.43 Å, and straight above N at a depth of 2.43 Å", "3 Mg at 3.16 Å and 1 Mg at 3.17 Å, and straight above Ta at a depth of 4.32 Å"], "Hirshfeld_moments_from_the_first_layer_up_muB": [0.0, 0.0], "work_function_eV": 3.41, "atoms_ang": ["Ta 0.000 0.000 2.000", "N 1.551 1.551 2.000", "N 0.420 0.420 4.524", "Ta 1.956 1.956 4.160", "Ta 0.379 0.379 6.738", "N 1.956 1.956 6.347", "Mg 1.937 1.937 8.777", "Mg 3.481 3.481 11.057"]}, "with 3 layers": {"neighbours_beneath_from_the_first_layer_up": ["1 N at 2.43 Å, and straight above N at a depth of 2.43 Å", "1 Mg at 3.17 Å, 2 Mg at 3.19 Å and 1 Mg at 3.20 Å, and straight above Ta at a depth of 4.37 Å", "1 Mg at 3.12 Å and 3 Mg at 3.13 Å, and straight above Mg at a depth of 4.54 Å"], "Hirshfeld_moments_from_the_first_layer_up_muB": [0.0, 0.0, 0.0], "work_function_eV": 3.56, "atoms_ang": ["Ta 0.000 0.000 2.000", "N 1.551 1.551 2.000", "N 0.412 0.412 4.527", "Ta 1.948 1.948 4.158", "Ta 0.370 0.370 6.732", "N 1.948 1.948 6.354", "Mg 1.927 1.927 8.788", "Mg 3.462 3.462 11.101", "Mg 5.007 5.007 13.331"]}}, "notes_on_the_results": {"doubts": ["With the stack of 1, a layer moved from r²SCAN+rVV10's structure by 0.6 Å in PBEsol, so that energy is of another structure, which also affects any that is counted from it.", "With the stack of 2, a layer moved from r²SCAN+rVV10's structure by 0.6 Å in PBEsol and 0.6 Å in rev-vdW-DF2, so that energy is of another structure, which also affects any that is counted from it.", "With the stack of 3, a layer moved from r²SCAN+rVV10's structure by 0.6 Å in PBEsol, 0.6 Å in rev-vdW-DF2 and 0.8 Å in RPBE, so that energy is of another structure, which also affects any that is counted from it.", "Under the stack of 1 an atom of the substrate moved by 0.8 Å in r²SCAN+rVV10, 0.8 Å in rev-vdW-DF2 and 0.9 Å in RPBE, so the energy there includes a change of the substrate itself.", "Under the stack of 2 an atom of the substrate moved by 0.7 Å in r²SCAN+rVV10 and 0.9 Å in RPBE, so the energy there includes a change of the substrate itself.", "Under the stack of 3 an atom of the substrate moved by 0.7 Å in r²SCAN+rVV10, so the energy there includes a change of the substrate itself."]}, "run_times": ["r²SCAN+rVV10 relaxation of a clean slab (6 atoms): 105 s on 16 vCPUs (AMD EPYC).", "r²SCAN+rVV10 relaxation of whole layers, with the search for lower states, in the DFT code, 19 runs (7 to 9 atoms): 106 to 687 s each on 8 vCPUs (AMD EPYC, Intel Xeon).", "r²SCAN+rVV10 relaxation of whole layers from a shifted start, with no symmetry, in the DFT code, 7 runs (7 to 9 atoms): 32 to 198 s each on 8 vCPUs (AMD EPYC, Intel Xeon).", "PBEsol relaxation of a clean slab, 2 runs (6 atoms): 7 to 44 s each on 16 vCPUs (AMD EPYC).", "PBEsol relaxation of whole layers, with the search for lower states, in the DFT code, 16 runs (7 to 9 atoms): 35 to 356 s each on 8 vCPUs (AMD EPYC, Intel Xeon).", "PBEsol relaxation of whole layers from a shifted start, with no symmetry, in the DFT code, 6 runs (7 to 9 atoms): 33 to 131 s each on 8 vCPUs (AMD EPYC, Intel Xeon).", "rev-vdW-DF2 relaxation of a clean slab, 2 runs (6 atoms): 9 to 40 s each on 16 vCPUs (AMD EPYC).", "rev-vdW-DF2 relaxation of whole layers, with the search for lower states, in the DFT code, 12 runs (7 to 9 atoms): 44 to 318 s each on 8 vCPUs (AMD EPYC, Intel Xeon).", "rev-vdW-DF2 relaxation of whole layers from a shifted start, with no symmetry, in the DFT code, 6 runs (7 to 9 atoms): 43 to 65 s each on 8 vCPUs (AMD EPYC).", "RPBE relaxation of a clean slab, 2 runs (6 atoms): 10 to 50 s each on 16 vCPUs (AMD EPYC).", "RPBE relaxation of whole layers, with the search for lower states, in the DFT code, 12 runs (7 to 9 atoms): 50 to 284 s each on 8 vCPUs (AMD EPYC, Intel Xeon).", "RPBE relaxation of whole layers from a shifted start, with no symmetry, in the DFT code, 6 runs (7 to 9 atoms): 48 to 92 s each on 8 vCPUs (AMD EPYC, Intel Xeon).", "r²SCAN+rVV10 single point of a clean slab, with the search for lower states, in the DFT code (6 atoms): 117 s on 16 vCPUs (AMD EPYC).", "r²SCAN+rVV10 states of a free atom in the DFT code (1 atoms): 47 s on 8 vCPUs (AMD EPYC).", "r²SCAN+rVV10 relaxation of a bulk metal in the DFT code (2 atoms): 13 s on 8 vCPUs (AMD EPYC).", "PBEsol single point of a clean slab, with the search for lower states, in the DFT code (6 atoms): 31 s on 16 vCPUs (AMD EPYC).", "PBEsol states of a free atom in the DFT code (1 atoms): 8 s on 8 vCPUs (AMD EPYC).", "PBEsol relaxation of a bulk metal in the DFT code (2 atoms): 9 s on 8 vCPUs (AMD EPYC).", "rev-vdW-DF2 single point of a clean slab, with the search for lower states, in the DFT code (6 atoms): 46 s on 16 vCPUs (AMD EPYC).", "rev-vdW-DF2 states of a free atom in the DFT code (1 atoms): 17 s on 8 vCPUs (AMD EPYC).", "rev-vdW-DF2 relaxation of a bulk metal in the DFT code (2 atoms): 11 s on 8 vCPUs (AMD EPYC).", "RPBE single point of a clean slab, with the search for lower states, in the DFT code (6 atoms): 33 s on 16 vCPUs (AMD EPYC).", "RPBE states of a free atom in the DFT code (1 atoms): 10 s on 8 vCPUs (AMD EPYC).", "RPBE relaxation of a bulk metal in the DFT code (2 atoms): 11 s on 8 vCPUs (AMD EPYC)."]}